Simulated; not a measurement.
{"material": "Cmcm VB(010) on P4₂/nmc HfO₂(100)", "family": "metals on semiconductors and insulators", "design": {"substrate": "HfO2 P4_2/nmc", "film": "VB", "fit": 1}, "method": "One abrupt interface between two stoichiometric slabs in vacuum, at 0 K, with the film strained to the substrate. Indices are on the axes of each space group's standard setting. Each crystal was relaxed beforehand in r²SCAN+rVV10 in VASP. The learned potential PET-MAD ranked its faces and endings, and with D3 chose the arrangement, and but for magnetic metals and some other magnets set the film's thinning and inner displacements and each slab's far face, which DFT holds as they are. r²SCAN+rVV10 in our DFT code (PAW, 480 eV, dipole correction) relaxed up to 6 Å on each side of the interface, and the same atoms of each slab alone, for up to three pairs of endings. The values are those of the pair with the highest work of separation less the cost of its two cuts, which is the potential's less what the bare slabs gain in DFT. Band edges are those of the unstrained bulk crystals in HSE06, plus any spin–orbit shift from r²SCAN in VASP, lined up by the atoms' potentials in each slab's middle, and followed to the interface along any field there.", "check_against_measurements": {"summary": "The barriers were compared with published measurements on 249 pairs, whatever face was measured and with a pair's two barriers related by its measured gap, and were 0.45 eV off for electrons and 0.53 for holes (root mean square), with the largest misses on wide gaps. Their differences between two substrates under one metal beat predicting none, though for electrons only narrowly without the gaps of over 5 eV, but those between two metals on one substrate didn't: they were 0.44 eV off against 0.38, though 70% of those measured at 0.2 eV or more had the right sign. The works were compared with those of 62 pairs, mostly from liquid drops on ceramics or glass and then raised by 28% (the median by which the solid metals' calculated surface energies exceed their liquids' measured surface tensions), and were 0.76 J/m² too high on average, most of all on nitrides, SiC and diamond, and their differences were worse than predicting none (1.04 against 0.54 J/m²). The dipole is unchecked. Where two metals' barriers were calculated to differ by 0.65 eV or more, the measured difference was typically a third of that, so a ranking of metals is the calculation's, and may not hold in real contacts. The 25 electron barriers that were calculated at 0.6 eV or less, with 1.5 eV or more for holes, were 0.5 eV too low on average. About a fifth of the library was added after this comparison: most of its magnets, ordered alloys and semimetals, every crystal of over 24 atoms, and those with Pr, Nd or a noble gas. Eleven electron barriers with those metals, seven of them Cr's, were then 0.77 eV off, or 0.43 without Cr on BN, which was 2.2 eV too low. Three more were stopped unfinished.", "properties": {"electron barrier": {"bar": "missed, with an error in a change of substrate of 0.63 eV, against a bar of 0.40 and 1.31 for predicting no change", "least_change_taken_as_resolved": "0.65 eV"}, "hole barrier": {"bar": "missed, with an error in a change of substrate of 0.80 eV, against a bar of 0.40 and 1.71 for predicting no change", "least_change_taken_as_resolved": "0.8 eV"}}, "failed": {"a barrier's change between two metals on one substrate": "an error of 0.44 eV, against a bar of 0.40 and 0.38 for predicting no change", "work of separation": "an error in a change of 1.04 J/m², against a bar of 0.45 and 0.54 for predicting no change"}}, "known_limit": "Against measurements of liquid metals on crystals with a gap, this method's works of separation did worse than predicting no change. They are those of ideal, clean faces, and can be many times the measured ones, above all on diamond, SiC and nitrides.", "warnings": ["Nothing tests how far the two crystals would react in time, or whether this interface could be grown. Other faces, endings or oxygen contents can give very different values."], "substrate": {"formula": "HfO2", "space_group": "P4_2/nmc", "lattice_lengths_A": [3.564, 3.564, 5.152], "face": "(100)", "cells_in_the_ending": 1, "outer_planes_before_relaxing": "HfO₂, HfO₂ at 1.8 Å", "on_the_relaxed_bare_face": "each element's outermost atom lies at a depth of 0.0 Å for O and 0.3 Å for Hf", "hse06_gap_eV": 6.3, "r2scan_rvv10_gap_without_spin_orbit_coupling_eV": 5.16, "spin_orbit_coupling_included": true, "bare_ionisation_energy_eV": 7.18, "bare_electron_affinity_eV": 0.88}, "film": {"formula": "VB", "space_group": "Cmcm", "lattice_lengths_A": [3.031, 7.999, 2.955], "face": "(010)", "cells_in_the_ending": 1, "outer_planes_before_relaxing": "V, B at 0.7 Å, B at 1.7 Å, V at 2.4 Å", "on_the_relaxed_bare_face": "each element's outermost atom lies at a depth of 0.0 Å for V and 0.5 Å for B", "note": "The lattice lengths are the unstrained crystal's, and the bare levels the strained film's.", "bare_work_function_eV": 3.77}, "fit": "6 cells of VB(010) on 3 of HfO₂(100), with [100] along [011], in 55.1 Å² and 171 atoms; the film is strained by +3.6% and −1.1% in the plane and −0.3% along its normal", "values": {"electron_barrier_eV": 1.93, "hole_barrier_eV": 4.38, "work_of_separation_J_per_m2": 2.4, "shortest_distance_across_A": 1.91, "interface_dipole_eV": 0.96}, "standard_errors": {}, "definitions": {"electron_barrier_eV": "The substrate's conduction edge less the Fermi level.", "hole_barrier_eV": "The Fermi level less the substrate's valence edge.", "work_of_separation_J_per_m2": "The energy to part the interface into two relaxed slabs, with the film still strained.", "shortest_distance_across_A": "The shortest distance between an atom of the substrate and one of the film.", "interface_dipole_eV": "How far joining raises the film's levels against the substrate's, from where a common vacuum level puts them."}, "search": ["the learned potential PET-MAD, with D3's dispersion, relaxed 32 placings of 2 pairs of endings, and has a work of separation of 2.60 J/m² for this one", "HfO₂ ends, before relaxing and in one cell of its face, in HfO₂, HfO₂ at 1.8 Å", "VB ends, before relaxing and in one cell of its face, in V, B at 0.7 Å, B at 1.7 Å, V at 2.4 Å"], "other_endings": [], "bonding": "shortest distance across 1.91 Å (V–O, the film's atom first); contacts within 1.17 times their covalent radii and 0.7 Å of both atoms' shortest: V–O 12.7 per nm² at 1.91–2.42 Å, B–Hf 5.4 per nm² at 2.56–2.98 Å, V–Hf 7.3 per nm² at 2.73–2.86 Å", "structure": {"cell_A": [[3.564, 5.152, 0.0], [-7.128, 5.152, 0.0], [0.0, 0.0, 43.2]], "symbols": "Hf O O Hf O O Hf O O Hf O O Hf O O Hf O O Hf O O Hf O O Hf O O Hf O O Hf O O Hf O O Hf O O Hf O O Hf O O Hf O O Hf O O Hf O O Hf O O Hf O O Hf O O Hf O O Hf O O Hf O O Hf O O Hf O O Hf O O Hf O O Hf O O Hf O O Hf O O Hf O O Hf O O V B B V V B B V V B B V V B B V V B B V V B B V V B B V V B B V V B B V V B B V V B B V V B B V V B B V V B B V V B B V V B B V V B B V V B B V", "substrate_atoms": 99, "positions_from_the_learned_potential_A": [[-3.56, 7.2, 6.89], [-1.78, 6.06, 6.55], [-1.78, 8.49, 6.62], [-1.78, 4.68, 8.16], [-3.56, 5.85, 8.4], [-3.57, 8.47, 8.45], [-3.56, 7.67, 10.38], [-1.78, 6.72, 10.37], [-5.35, 4.14, 10.22], [-1.78, 5.15, 12.06], [-3.56, 6.19, 12.06], [-3.56, 8.77, 12.06], [-3.56, 7.73, 13.84], [-1.78, 6.69, 13.84], [-5.35, 4.11, 13.84], [-1.78, 5.15, 15.62], [-3.56, 6.19, 15.62], [-3.56, 8.77, 15.62], [-3.56, 7.73, 17.4], [-1.78, 6.69, 17.4], [-5.35, 4.11, 17.4], [-1.78, 5.15, 19.18], [-3.56, 6.19, 19.18], [-3.56, 8.77, 19.18], [-3.6, 7.71, 20.93], [-1.8, 6.65, 21.11], [-5.29, 4.09, 21.01], [-1.84, 5.09, 22.75], [-3.71, 6.07, 22.73], [-3.39, 8.66, 22.88], [-3.97, 7.38, 24.39], [-2.06, 6.71, 24.57], [-4.59, 4.25, 24.67], [-0.0, 2.05, 6.89], [-5.35, 6.06, 6.55], [1.78, 3.34, 6.62], [-5.35, 4.68, 8.16], [0.0, 0.69, 8.4], [-0.0, 3.31, 8.45], [0.0, 2.52, 10.38], [-5.35, 6.72, 10.37], [1.78, 4.14, 10.22], [-5.35, 5.15, 12.06], [0.0, 1.04, 12.06], [0.0, 3.61, 12.06], [0.0, 2.58, 13.84], [-5.35, 6.69, 13.84], [1.78, 4.11, 13.84], [-5.35, 5.15, 15.62], [0.0, 1.04, 15.62], [0.0, 3.61, 15.62], [0.0, 2.58, 17.4], [-5.35, 6.69, 17.4], [1.78, 4.11, 17.4], [-5.35, 5.15, 19.18], [0.0, 1.04, 19.18], [0.0, 3.61, 19.18], [-0.07, 2.5, 20.87], [-5.38, 6.71, 20.94], [1.95, 4.13, 21.03], [-5.46, 4.99, 22.87], [-0.07, 1.0, 22.69], [-0.01, 3.65, 22.59], [-0.04, 2.6, 24.31], [-5.74, 6.34, 24.62], [1.81, 3.86, 24.54], [-0.0, 7.2, 6.89], [1.78, 6.06, 6.55], [-1.78, 3.34, 6.62], [1.78, 4.68, 8.16], [0.0, 5.85, 8.4], [-3.57, 3.31, 8.45], [0.0, 7.67, 10.38], [-1.78, 1.57, 10.37], [-1.78, 4.14, 10.22], [1.78, 5.15, 12.06], [-0.0, 6.19, 12.06], [-3.56, 3.61, 12.06], [-3.56, 2.58, 13.84], [-1.78, 1.54, 13.84], [-1.78, 4.11, 13.84], [1.78, 5.15, 15.62], [-0.0, 6.19, 15.62], [-3.56, 3.61, 15.62], [-3.56, 2.58, 17.4], [-1.78, 1.54, 17.4], [-1.78, 4.11, 17.4], [1.78, 5.15, 19.18], [-0.0, 6.19, 19.18], [-3.56, 3.61, 19.18], [-0.02, 7.74, 20.93], [-1.85, 1.5, 20.99], [-1.8, 4.11, 20.93], [1.72, 5.11, 22.79], [-0.05, 6.12, 22.88], [-3.28, 3.5, 22.77], [-0.21, 7.55, 24.46], [-1.84, 1.7, 24.57], [-1.07, 4.28, 24.88], [-3.56, 7.85, 36.65], [-1.48, 8.27, 36.11], [-2.67, 9.14, 35.1], [-4.15, 4.41, 34.44], [-2.67, 9.14, 32.79], [-2.37, 6.99, 32.14], [-3.56, 7.85, 31.13], [-1.48, 8.27, 30.48], [-3.55, 7.85, 28.83], [-1.47, 8.27, 28.15], [-2.68, 9.12, 27.19], [-4.2, 4.43, 26.51], [-5.34, 5.27, 36.65], [-3.26, 5.7, 36.11], [-4.45, 6.56, 35.1], [-2.37, 6.99, 34.44], [-4.45, 6.56, 32.79], [-4.16, 4.41, 32.14], [-5.34, 5.27, 31.13], [-3.26, 5.7, 30.48], [-5.34, 5.28, 28.82], [-3.28, 5.71, 28.2], [-4.42, 6.59, 27.16], [-2.35, 6.94, 26.58], [1.19, 4.41, 36.65], [3.27, 4.84, 36.11], [2.08, 5.7, 35.1], [0.6, 0.98, 34.44], [2.08, 5.7, 32.79], [2.38, 3.55, 32.14], [1.19, 4.41, 31.13], [3.27, 4.84, 30.48], [1.19, 4.42, 28.81], [3.28, 4.86, 28.19], [2.1, 5.73, 27.19], [-6.44, 6.1, 26.58], [-0.59, 1.84, 36.65], [1.49, 2.26, 36.11], [0.3, 3.12, 35.1], [2.38, 3.55, 34.44], [0.3, 3.12, 32.79], [0.6, 0.98, 32.14], [-0.59, 1.84, 31.13], [1.49, 2.27, 30.48], [-0.6, 1.84, 28.81], [1.5, 2.27, 28.17], [0.3, 3.07, 27.17], [2.34, 3.64, 26.6], [-1.18, 6.13, 36.65], [0.9, 6.56, 36.11], [-0.29, 7.42, 35.1], [-1.78, 2.69, 34.44], [-0.29, 7.42, 32.79], [0.0, 5.27, 32.14], [-1.19, 6.13, 31.13], [0.89, 6.56, 30.47], [-1.17, 6.13, 28.81], [0.89, 6.56, 28.11], [-0.28, 7.4, 27.07], [-1.76, 2.77, 26.45], [-2.97, 3.55, 36.65], [-0.89, 3.98, 36.11], [-2.07, 4.84, 35.1], [0.0, 5.27, 34.44], [-2.08, 4.84, 32.79], [-1.78, 2.69, 32.14], [-2.97, 3.55, 31.13], [-0.89, 3.98, 30.48], [-2.97, 3.53, 28.81], [-0.89, 3.97, 28.17], [-2.12, 4.84, 27.25], [-0.08, 5.13, 26.47]], "relaxed_positions_A": [[-3.56, 7.2, 6.89], [-1.78, 6.06, 6.55], [-1.78, 8.49, 6.62], [-1.78, 4.68, 8.16], [-3.56, 5.85, 8.4], [-3.57, 8.47, 8.45], [-3.56, 7.67, 10.38], [-1.78, 6.72, 10.37], [-5.35, 4.14, 10.22], [-1.78, 5.15, 12.06], [-3.56, 6.19, 12.06], [-3.56, 8.77, 12.06], [-3.56, 7.73, 13.84], [-1.78, 6.69, 13.84], [-5.35, 4.11, 13.84], [-1.78, 5.15, 15.62], [-3.56, 6.19, 15.62], [-3.56, 8.77, 15.62], [-3.56, 7.73, 17.4], [-1.78, 6.69, 17.4], [-5.35, 4.11, 17.4], [-1.78, 5.15, 19.18], [-3.56, 6.19, 19.18], [-3.56, 8.77, 19.18], [-3.61, 7.73, 20.97], [-1.81, 6.69, 21.08], [-5.3, 4.13, 21.02], [-1.87, 5.12, 22.78], [-3.75, 6.08, 22.68], [-3.4, 8.64, 22.92], [-4.01, 7.34, 24.44], [-2.08, 6.69, 24.51], [-4.59, 4.23, 24.69], [-0.0, 2.05, 6.89], [-5.35, 6.06, 6.55], [1.78, 3.34, 6.62], [-5.35, 4.68, 8.16], [0.0, 0.69, 8.4], [-0.0, 3.31, 8.45], [0.0, 2.52, 10.38], [-5.35, 6.72, 10.37], [1.78, 4.14, 10.22], [-5.35, 5.15, 12.06], [0.0, 1.04, 12.06], [0.0, 3.61, 12.06], [0.0, 2.58, 13.84], [-5.35, 6.69, 13.84], [1.78, 4.11, 13.84], [-5.35, 5.15, 15.62], [0.0, 1.04, 15.62], [0.0, 3.61, 15.62], [0.0, 2.58, 17.4], [-5.35, 6.69, 17.4], [1.78, 4.11, 17.4], [-5.35, 5.15, 19.18], [0.0, 1.04, 19.18], [0.0, 3.61, 19.18], [-0.07, 2.51, 20.89], [-5.38, 6.78, 20.82], [1.98, 4.19, 21.04], [-5.47, 4.94, 22.92], [-0.04, 1.0, 22.63], [0.02, 3.67, 22.57], [-0.06, 2.59, 24.28], [-5.79, 6.31, 24.63], [1.81, 3.85, 24.57], [-0.0, 7.2, 6.89], [1.78, 6.06, 6.55], [-1.78, 3.34, 6.62], [1.78, 4.68, 8.16], [0.0, 5.85, 8.4], [-3.57, 3.31, 8.45], [0.0, 7.67, 10.38], [-1.78, 1.57, 10.37], [-1.78, 4.14, 10.22], [1.78, 5.15, 12.06], [0.0, 6.19, 12.06], [-3.56, 3.61, 12.06], [-3.56, 2.58, 13.84], [-1.78, 1.54, 13.84], [-1.78, 4.11, 13.84], [1.78, 5.15, 15.62], [0.0, 6.19, 15.62], [-3.56, 3.61, 15.62], [-3.56, 2.58, 17.4], [-1.78, 1.54, 17.4], [-1.78, 4.11, 17.4], [1.78, 5.15, 19.18], [0.0, 6.19, 19.18], [-3.56, 3.61, 19.18], [-0.02, 7.75, 20.97], [-1.85, 1.54, 20.94], [-1.81, 4.15, 20.94], [1.71, 5.14, 22.84], [-0.06, 6.14, 22.8], [-3.28, 3.51, 22.79], [-0.22, 7.52, 24.51], [-1.84, 1.68, 24.47], [-1.02, 4.32, 24.83], [-3.55, 7.83, 36.68], [-1.47, 8.26, 36.14], [-2.66, 9.12, 35.12], [-4.14, 4.4, 34.47], [-2.66, 9.12, 32.82], [-2.36, 6.98, 32.17], [-3.55, 7.83, 31.16], [-1.46, 8.26, 30.5], [-3.54, 7.84, 28.84], [-1.46, 8.25, 28.17], [-2.67, 9.11, 27.21], [-4.15, 4.39, 26.54], [-5.33, 5.26, 36.68], [-3.25, 5.69, 36.14], [-4.44, 6.55, 35.12], [-2.36, 6.98, 34.47], [-4.44, 6.55, 32.82], [-4.14, 4.4, 32.17], [-5.33, 5.26, 31.16], [-3.25, 5.69, 30.51], [-5.32, 5.27, 28.84], [-3.26, 5.69, 28.22], [-4.41, 6.57, 27.17], [-2.34, 6.93, 26.58], [1.21, 4.4, 36.68], [3.28, 4.83, 36.14], [2.1, 5.69, 35.12], [0.61, 0.96, 34.47], [2.09, 5.69, 32.82], [2.39, 3.54, 32.17], [1.2, 4.4, 31.16], [3.28, 4.83, 30.51], [1.2, 4.4, 28.84], [3.29, 4.84, 28.23], [2.12, 5.71, 27.2], [-6.45, 6.11, 26.6], [-0.58, 1.82, 36.68], [1.5, 2.25, 36.14], [0.31, 3.11, 35.12], [2.39, 3.54, 34.47], [0.31, 3.11, 32.82], [0.61, 0.96, 32.17], [-0.58, 1.82, 31.16], [1.5, 2.26, 30.5], [-0.58, 1.83, 28.83], [1.52, 2.26, 28.21], [0.32, 3.07, 27.2], [2.35, 3.63, 26.63], [-1.17, 6.12, 36.68], [0.91, 6.54, 36.14], [-0.28, 7.4, 35.12], [-1.76, 2.68, 34.47], [-0.28, 7.4, 32.82], [0.02, 5.26, 32.17], [-1.17, 6.12, 31.16], [0.91, 6.55, 30.5], [-1.16, 6.13, 28.83], [0.89, 6.53, 28.13], [-0.27, 7.38, 27.06], [-1.75, 2.71, 26.48], [-2.95, 3.54, 36.68], [-0.87, 3.97, 36.14], [-2.06, 4.83, 35.12], [0.02, 5.26, 34.47], [-2.06, 4.83, 32.82], [-1.77, 2.68, 32.17], [-2.95, 3.54, 31.16], [-0.88, 3.97, 30.5], [-2.97, 3.5, 28.83], [-0.88, 3.96, 28.18], [-2.1, 4.81, 27.26], [-0.08, 5.12, 26.46]], "largest_force_eV_per_A": 0.032}, "run_times": ["structure search with the learned potential PET-MAD and D3 (171 atoms): 363 s on 16 vCPUs (AMD EPYC).", "r²SCAN+rVV10 potentials and edges of a bulk crystal in our DFT code (6 atoms): 4 s on 16 vCPUs (AMD EPYC).", "HSE06 band edges of a bulk crystal in our DFT code (6 atoms): 7 s on 16 vCPUs (AMD EPYC).", "r²SCAN+rVV10 relaxation of a slab in our DFT code, 3 runs (72 to 171 atoms): 45 to 786 s each on 16 vCPUs (AMD EPYC).", "r²SCAN+rVV10 single point of a slab in our DFT code, 2 runs (99 to 171 atoms): 130 to 437 s each on 16 vCPUs (AMD EPYC).", "r²SCAN+rVV10 single point of a slab in our DFT code (72 atoms): 192 s on 16 vCPUs (Intel Xeon)."]}